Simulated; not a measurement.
{"material": "P6₃/mmc Ho(10-10) on Pnma Sb₂S₃(100)", "family": "metals on semiconductors and insulators", "design": {"substrate": "Sb2S3", "film": "Ho", "fit": 1}, "method": "Our DFT code. r²SCAN+rVV10 with PAW at 480 eV and a dipole correction, on two stoichiometric slabs that meet at one interface, in vacuum. A metal's slab is about 12 Å thick, and another's about 18 to 22 Å, or less in the densest crystals. The learned potential PET-MAD, with D3, thins the strained film, relaxes each slab's far face, and searches the placings of a few stored endings. It moves a magnetic metal, and some other magnets, only as a whole, and those thin as a usual metal does. For up to three pairs of endings, DFT then relaxes up to 6 Å on each side of the interface, with the rest of the film rigid, and the same atoms of each slab alone. The values are those of the pair with the highest work of separation less the cost of its two cuts, which is the potential's less what the bare slabs gain in DFT. Band edges are the unstrained bulk crystals' in HSE06, plus spin–orbit shifts from r²SCAN in VASP where an element is as heavy as Cu (in a magnet, only with Se, Br, Te or I). They are lined up by the atoms' potentials in each slab's middle, and followed to the interface along any field there. Where a metal's carriers enter r²SCAN's own bands, they are read just behind the relaxed atoms. The crystals were relaxed once beforehand in VASP's r²SCAN+rVV10, and PET-MAD ranked their faces.", "check_against_measurements": {"summary": "The barriers were compared with published measurements on 249 pairs, whatever face was measured and with a pair's two barriers related by its measured gap, and were 0.45 eV off for electrons and 0.53 for holes (root mean square), with the largest misses on wide gaps. Their differences between two substrates under one metal beat predicting none, though for electrons only narrowly without the gaps of over 5 eV, but those between two metals on one substrate didn't: they were 0.44 eV off against 0.38, though 70% of those measured at 0.2 eV or more had the right sign. The works were compared with those of 62 pairs, mostly from liquid drops on ceramics or glass and then raised by 28% (the median by which the solid metals' calculated surface energies exceed their liquids' measured surface tensions), and were 0.76 J/m² too high on average, most of all on nitrides, SiC and diamond, and their differences were worse than predicting none (1.04 against 0.54 J/m²). The dipole is unchecked. Where two metals' barriers were calculated to differ by 0.65 eV or more, the measured difference was typically a third of that, so a ranking of metals is the calculation's, and may not hold in real contacts. The 25 electron barriers that were calculated at 0.6 eV or less, with 1.5 eV or more for holes, were 0.5 eV too low on average. About a fifth of the library was added after this comparison: most of its magnets, ordered alloys and semimetals, every crystal of over 24 atoms, and those with Pr, Nd or a noble gas. Eleven electron barriers with those metals, seven of them Cr's, were then 0.77 eV off, or 0.43 without Cr on BN, which was 2.2 eV too low. Three more were stopped unfinished.", "properties": {"electron barrier": {"bar": "missed, with an error in a change of substrate of 0.63 eV, against a bar of 0.40 and 1.31 for predicting no change", "least_change_taken_as_resolved": "0.65 eV"}, "hole barrier": {"bar": "missed, with an error in a change of substrate of 0.80 eV, against a bar of 0.40 and 1.71 for predicting no change", "least_change_taken_as_resolved": "0.8 eV"}}, "failed": {"a barrier's change between two metals on one substrate": "an error of 0.44 eV, against a bar of 0.40 and 0.38 for predicting no change", "work of separation": "an error in a change of 1.04 J/m², against a bar of 0.45 and 0.54 for predicting no change"}}, "known_limit": "Against measurements of liquid metals on crystals with a gap, this method's works of separation did worse than predicting no change. They are those of ideal, clean faces, and can be many times the measured ones, above all on diamond, SiC and nitrides. Where our DFT code holds a lanthanide's 4f shell in the core, it uses pslibrary's PAW files with an added f projector. That projector was set by agreement with VASP, so a repeat in VASP isn't wholly independent.", "no_result": "In the learned potential PET-MAD the two crystals' atoms mix at once, so the search found no abrupt interface.", "run_times": ["HSE06 band edges of a bulk crystal in our DFT code (20 atoms): 18 s on 16 vCPUs (AMD EPYC).", "r²SCAN+rVV10 potentials and edges of a bulk crystal in our DFT code (20 atoms): 6 s on 16 vCPUs (AMD EPYC)."]}